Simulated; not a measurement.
{"material": "amorphous As₄₃Se₅₇", "family": "chalcogenide glasses", "design": {"Ge": 0, "As": 43, "Sb": 0, "Si": 0, "Ga": 0, "chalcogens": {"Se": 100}}, "nominal_atomic_percent": {"As": 43, "Se": 57.0}, "method": "One small cell of this glass, which a learned potential quenched from the melt. r²SCAN-D3 in the DFT code relaxed the atoms without spin, in a cell whose volume the potential had set, and HSE06 was run on the result. A gap lies between a cell's highest filled and lowest empty levels at Γ. The gap without tail states leaves about four orbitals per hundred atoms out of each band. The formation energy is from the elements' crystals, with no correction. The quench is many orders of magnitude faster than any real melt's, and the glass has no hydrogen or pores, so a deposited film may be denser or lighter. This composition may crystallise or unmix when it is really melted. In tests r²SCAN-D3 lowered the potential's resting cells by 20 to 75 meV/atom, so the potential's structures are approximate.", "check_against_measurements": "None of these values has been checked against measurements.", "atoms_in_the_cell": {"As": 34, "Se": 45}, "shows_crystalline_order": false, "formation_energy_ev_per_atom": -0.009, "r2scan_gap_ev": 0.835, "r2scan_gap_without_tail_states_ev": 1.511, "hse06_gap_ev": 1.224, "hse06_gap_without_tail_states_ev": 1.961, "relaxation": {"converged": true, "steps": 16, "energy_change_ev": -2.012, "largest_force_left_ev_per_angstrom": 0.044}, "structure_from_the_learned_potential": {"cubic_cell_side_angstrom": 13.366, "positions_angstrom": {"As": [[11.277, 12.118, 3.325], [0.834, 8.031, 1.48], [4.136, 8.043, 3.777], [5.759, 4.313, 11.944], [3.531, 10.537, 10.281], [2.49, 2.721, 12.589], [8.373, 6.56, 5.534], [13.045, 5.042, 3.148], [11.181, 6.899, 8.291], [8.356, 1.557, 7.728], [2.513, 12.733, 11.743], [2.04, 10.722, 4.12], [10.516, 3.142, 2.033], [6.188, 3.82, 5.132], [3.594, 7.915, 10.388], [8.237, 6.899, 13.102], [1.33, 8.462, 8.201], [8.141, 0.69, 2.441], [10.068, 9.646, 11.566], [0.097, 2.219, 8.114], [6.137, 10.131, 12.379], [6.051, 13.168, 9.408], [3.122, 2.791, 3.286], [1.927, 0.045, 1.661], [13.09, 11.063, 11.081], [8.706, 7.277, 7.931], [9.944, 9.584, 5.084], [12.333, 1.341, 12.294], [0.26, 0.265, 5.457], [9.485, 12.044, 5.097], [8.993, 12.811, 11.619], [11.754, 4.517, 6.089], [5.451, 10.836, 8.731], [8.463, 12.807, 9.14]], "Se": [[9.324, 2.192, 3.943], [3.3, 1.37, 10.71], [11.806, 10.477, 13.063], [0.678, 4.096, 6.667], [7.856, 3.569, 9.051], [4.448, 7.23, 1.5], [3.846, 12.676, 0.339], [6.244, 4.637, 2.845], [10.722, 5.485, 2.581], [12.452, 13.307, 10.333], [10.118, 13.121, 1.414], [3.829, 3.575, 5.44], [5.616, 3.442, 9.67], [8.9, 9.572, 7.663], [10.917, 9.815, 2.8], [5.163, 2.767, 1.949], [0.95, 11.243, 2.012], [6.785, 12.468, 12.538], [13.099, 11.314, 5.657], [1.623, 8.209, 3.901], [10.531, 2.719, 11.423], [6.153, 0.741, 7.172], [3.11, 0.38, 3.732], [8.566, 1.733, 12.204], [1.207, 7.715, 10.489], [7.546, 12.08, 3.736], [3.591, 7.625, 7.997], [2.918, 8.51, 0.32], [6.136, 5.992, 6.173], [11.531, 9.99, 9.614], [3.409, 4.865, 11.988], [10.851, 4.506, 8.335], [10.236, 7.22, 11.762], [0.906, 5.648, 1.158], [7.831, 8.647, 4.423], [11.935, 6.95, 6.008], [4.438, 10.372, 3.441], [1.762, 0.664, 7.306], [12.809, 2.684, 2.649], [7.02, 9.693, 10.159], [7.941, 9.256, 0.388], [1.882, 10.801, 8.567], [11.756, 1.222, 6.705], [0.328, 3.226, 11.664], [6.586, 6.522, 11.366]]}}, "structure_relaxed_by_dft": {"cubic_cell_side_angstrom": 13.366, "positions_angstrom": {"As": [[11.349, 12.002, 3.626], [0.595, 7.968, 1.701], [4.192, 7.758, 3.545], [5.828, 4.306, 11.643], [3.333, 11.011, 10.03], [2.475, 2.768, 12.312], [8.552, 6.172, 5.836], [12.55, 4.874, 3.323], [11.036, 6.676, 8.468], [8.544, 1.753, 7.734], [2.511, 12.768, 11.638], [2.296, 10.603, 4.051], [10.147, 2.831, 2.194], [6.068, 3.885, 4.648], [3.392, 8.503, 10.72], [8.264, 6.932, 12.98], [1.085, 8.647, 8.376], [8.076, 0.364, 2.662], [10.063, 9.683, 11.316], [0.585, 2.049, 8.029], [6.153, 10.304, 12.462], [6.262, 0.122, 9.488], [3.14, 2.783, 2.733], [1.958, 13.292, 1.545], [12.991, 11.328, 11.062], [8.588, 7.031, 8.186], [10.14, 9.41, 5.44], [12.415, 1.706, 12.465], [0.331, 13.298, 5.448], [9.574, 11.875, 5.411], [9.239, 12.828, 11.419], [11.855, 4.241, 6.256], [5.476, 11.217, 8.818], [8.581, 12.926, 9.024]], "Se": [[9.022, 2.024, 4.203], [3.292, 1.381, 10.478], [11.74, 10.435, 12.906], [0.845, 4.035, 6.62], [8.045, 3.845, 8.971], [4.065, 6.825, 1.312], [3.896, 12.713, 0.218], [6.351, 4.688, 2.327], [10.299, 5.254, 2.665], [11.99, 0.229, 10.556], [10.224, 13.085, 1.749], [3.636, 4.07, 4.637], [5.706, 3.933, 9.289], [8.875, 9.364, 7.879], [11.129, 9.724, 3.018], [5.382, 2.665, 1.702], [0.92, 11.229, 2.149], [6.878, 12.585, 12.375], [13.308, 10.998, 5.958], [1.709, 8.18, 4.019], [10.502, 3.077, 11.921], [6.345, 1.051, 7.164], [3.276, 0.441, 3.486], [8.757, 1.616, 12.459], [1.0, 8.344, 10.786], [7.627, 11.857, 4.034], [3.413, 7.907, 8.403], [2.619, 8.478, 0.494], [6.138, 5.813, 6.016], [11.544, 10.229, 9.43], [3.453, 4.861, 11.654], [11.105, 4.219, 8.588], [10.236, 7.238, 11.574], [0.655, 5.608, 1.493], [8.28, 8.178, 4.539], [11.745, 6.682, 6.112], [4.547, 10.042, 3.078], [2.195, 0.622, 6.943], [12.511, 2.535, 2.689], [6.735, 9.711, 10.177], [7.97, 9.23, 0.33], [1.604, 11.055, 8.243], [12.061, 0.96, 6.94], [0.345, 3.488, 11.472], [6.445, 6.658, 11.41]]}}, "run_times": ["a learned potential's quench at 0.5 K/ps in LAMMPS, 4 melts to a run, 4 runs (400 atoms): 5,788 to 6,072 s each on 4 vCPUs (AMD EPYC).", "a learned potential's quench of 6 small cells in LAMMPS (79 atoms): 266 s on 4 vCPUs (AMD EPYC).", "r²SCAN-D3 relaxation, 6 runs (79 atoms): 131 to 376 s each on 16 vCPUs (AMD EPYC, Intel Xeon).", "r²SCAN-D3 single point, 6 runs (79 atoms): 8 to 22 s each on 16 vCPUs (AMD EPYC, Intel Xeon).", "HSE06 single point, 6 runs (79 atoms): 29 to 71 s each on 16 vCPUs (AMD EPYC, Intel Xeon)."]}